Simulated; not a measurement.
{"formula": "V2CTe2", "space_group": "P-3m1", "property": "Bader charges", "method": {"name": "r²SCAN+rVV10, with Bader's analysis of the density", "program": "our DFT code", "known_error": "In our tests on over 100 crystals, our DFT code's and VASP's mean charges of an element differed by 0.01 e in the median, and by about 0.3 e at most, in perchlorates, where our DFT code's match a calculation with all the electrons."}, "notes": ["A Bader charge is not an oxidation state: in a salt it's usually smaller, and in an alloy it also counts how the atoms share the space.", "Our own script averages the atoms' charges, and gives any maximum of the density on a bond between two like atoms of a non-metal or metalloid to those atoms.", "Electrons between the atoms, as in an electride, count as an atom's unless the density has a maximum there.", "The values leave out spin–orbit coupling."], "structure": {"cell": {"a": 3.247, "c": 9.541}, "sites": [["V", "2d", "1/3", "2/3", 0.1037], ["C", "1a", 0, 0, 0], ["Te", "2d", "1/3", "2/3", 0.6919]], "relaxed_in": "r²SCAN+rVV10", "starting_structure": "a guess, made by putting other elements into a known structure and scaling its cell"}, "values": {"mean_charges_e": {"V": 1.32, "C": -1.79, "Te": -0.43}, "mean_basin_volumes_Å3": {"V": 9.1, "C": 12.2, "Te": 28.3}}, "ground_state": {"method": "r²SCAN+rVV10", "program": "our DFT code", "energy_above_hull_meV_per_atom": 150, "magnetic_order": "none"}, "run_times": {"this_property": ["Our DFT code, r²SCAN+rVV10 single point with Bader charges (5 atoms, 1,152 k-points): 25 s on 4 vCPUs (AMD EPYC)."]}}